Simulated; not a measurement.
{"film": "amorphous InGaZnO₄ of low density (5.53 g/cm³)", "defect": "an added N₂ molecule", "method": "Plane-wave PAW DFT in our DFT code, at the one k-point (¼, ¼, ¼) and at the film's own fixed lattice. r²SCAN found the structures, with the middle of a smooth cutoff at 330 eV in the searches and then at 540 eV. HSE06, DD-PBE0 and HISS are single points at those structures, at 510 eV. DD-PBE0 has 1/ε∞ = 0.292 of exact exchange, by the film's calculated ε∞, and HISS is a double range-separated hybrid. An even number of electrons was relaxed without spin, and then tested for a lower magnetic state in r²SCAN, but not in the hybrids. \"HSE06, relaxed\" is no single point, but has each structure converged again in HSE06. At each charge DFT relaxed starting structures about the site. Where a first round of those gave a form of the wanted sort, with an even number of electrons, a learned potential proposed more. The lowest form of that sort was taken, which needn't be the lowest in the cell. Where hops were searched, it then settled, step by step, into any lower minimum that it reaches with its charge kept, either over less than 0.2 eV or, if that minimum is no hop away, by a way no higher than its lowest hop. The film wasn't annealed about it. Only whole, neutral N₂ was searched. The first starts lay within about 3.5 Å of the chosen O, and were followed wherever they relaxed to. No dispersion correction was added, which would lower a molecule's energy in the film. Its turning and rattling are treated as harmonic vibrations, which is crude in a wide void. A formation energy counts from the free molecule at rest. A site that has no such form, as one that traps nothing, has no value. Two sites that lead to one form count once. Each quantity is over the sites that have it in all the methods shown, if there are at least four, and a method that lacks over a fifth of its sites isn't shown. Any groups are by the metals about the defect's anion, or for a level or a filling about the O that was taken out.", "film's_making": "The film is modelled by 8 cubic, periodic and stoichiometric cells of 168 atoms, with no surface and no hydrogen of their own. A learned potential cooled each from a melt, at 10 K/ps from 1,900 to 700 K, in a swollen box that it then released, which left it less dense, with wider voids. r²SCAN relaxed the cells to zero pressure, though a cube keeps a shear stress of about 1 GPa, and aged them: it put a vacancy (neutral, and +2) or a proton at each O, or a hydride beside each metal atom, relaxed, undid that and relaxed again, and kept any form that was over 0.04 eV lower with no O–O or metal–metal bond. A wider search can still find lower ones. A sputtered or ALD film isn't made so, and its structure may differ.", "known_errors": {"levels": "At 30 sites of ten such defects in three compositions, r²SCAN's search was repeated with up to twice the starts and other random shakes. Of their 55 forms, 51 kept their energy within 0.05 eV. The other four differed by 0.3 to 0.5 eV (20 to 35% of r²SCAN's mean gap), two each way, so a search can miss a lower form. In cells four times as large, relaxed again in r²SCAN at the lower cutoff and with no new search, 55 formation energies moved by 0.13 eV, and 39 levels by 0.12 (root mean squares; both about 9% of that gap). Those of charged added O, of two holes and of two trapped electrons moved by up to 0.5. At the same structures, 16 r²SCAN levels differed in VASP by 0.04 eV, and 47 formation energies by 0.08 (root mean squares; 3 and 6% of that gap)."}, "lab_check": {"levels": "No energy or level of this defect in an amorphous film was compared with a measurement, so those and their trends with composition are unchecked."}, "density_g/cm³": 5.53, "sites": "8 in 8 cells, each an O that was chosen beside its cell's widest void", "of_which_had_their_hops_searched,_and_so_could_settle_lower": 8, "mean_gap_eV": {"r²SCAN": 1.37, "HSE06": 2.52, "DD-PBE0": 3.63, "HISS": 3.42, "HSE06, relaxed": 2.6}, "the formation energy at charge 0, in eV": {"sites": 8, "mean": {"r²SCAN": 0.28, "HSE06": 0.59, "DD-PBE0": 0.56, "HISS": 0.5, "HSE06, relaxed": 0.59}, "standard_deviation": {"r²SCAN": 0.35, "HSE06": 0.43, "DD-PBE0": 0.41, "HISS": 0.41, "HSE06, relaxed": 0.42}, "least": {"r²SCAN": -0.13, "HSE06": 0.07, "DD-PBE0": 0.06, "HISS": 0.04, "HSE06, relaxed": 0.07}, "most": {"r²SCAN": 0.92, "HSE06": 1.34, "DD-PBE0": 1.3, "HISS": 1.25, "HSE06, relaxed": 1.33}}}